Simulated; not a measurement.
{"material": "amorphous Si₅₄Al₂₅Y₁₁Mg₁₀ oxynitride with 6% N", "family": "silicate, aluminate and oxynitride glasses", "design": {"Al": 25, "Mg": 10, "Sr": 0, "La": 0, "Y": 11, "Sc": 0, "Ta": 0, "Ti": 0, "nitrogen": 6}, "nominal_atomic_percent": {"Si": 20.23, "Al": 9.36, "Y": 4.12, "Mg": 3.75, "O": 58.79, "N": 3.75}, "method": "One small cell of this glass, which a learned potential quenched from the melt. r²SCAN in the DFT code relaxed the atoms without spin, in a cell whose volume the potential had set, and HSE06 was run on the result. A gap lies between a cell's highest filled and lowest empty levels at Γ, so tail and defect states count. The formation energy is from the elements' crystals and O₂ and N₂ molecules, with no correction. The quench is many orders of magnitude faster than any real melt's, and the glass has no hydrogen or pores, so a deposited film may be denser or lighter. This composition may crystallise, unmix or lose nitrogen when it is really melted.", "check_against_measurements": "None of these values has been checked against measurements.", "atoms_in_the_cell": {"Al": 8, "Mg": 3, "N": 3, "O": 49, "Si": 17, "Y": 3}, "shows_crystalline_order": false, "formation_energy_ev_per_atom": -2.936, "r2scan_gap_ev": 3.976, "hse06_gap_ev": 4.966, "relaxation": {"converged": true, "steps": 5, "energy_change_ev": -0.109, "largest_force_left_ev_per_angstrom": 0.061}, "structure_from_the_learned_potential": {"cubic_cell_side_angstrom": 10.319, "positions_angstrom": {"Al": [[1.307, 3.903, 3.877], [8.291, 1.35, 9.783], [6.278, 8.483, 6.701], [2.948, 2.373, 8.386], [5.19, 1.26, 3.427], [0.668, 6.395, 6.08], [0.393, 4.613, 8.176], [5.994, 5.399, 1.023]], "Mg": [[3.683, 3.801, 1.4], [1.173, 5.239, 0.994], [9.99, 9.189, 8.714]], "N": [[3.931, 3.645, 7.274], [5.194, 2.544, 4.824], [5.888, 7.276, 3.963]], "O": [[4.619, 8.582, 6.012], [9.891, 1.033, 5.955], [4.48, 5.171, 5.111], [3.072, 8.047, 10.28], [2.133, 10.118, 4.867], [6.01, 9.334, 8.182], [7.0, 6.926, 7.019], [4.209, 0.968, 8.008], [4.872, 0.119, 0.081], [4.042, 1.723, 2.14], [3.293, 2.259, 10.118], [1.996, 3.998, 8.864], [3.809, 6.174, 8.505], [9.226, 0.603, 3.316], [6.708, 1.164, 2.548], [9.512, 0.802, 8.571], [8.67, 7.015, 4.078], [6.929, 4.667, 4.266], [5.103, 5.096, 2.506], [7.349, 9.016, 5.381], [0.587, 5.682, 4.442], [3.155, 7.86, 3.935], [3.025, 5.578, 0.582], [10.127, 6.34, 1.916], [6.933, 3.689, 6.665], [9.939, 3.213, 7.568], [6.688, 1.401, 8.995], [7.862, 2.181, 4.794], [10.256, 2.93, 4.115], [5.433, 4.036, 0.134], [1.713, 5.44, 7.044], [10.094, 5.047, 9.835], [7.722, 8.91, 2.656], [8.677, 7.72, 8.932], [0.585, 8.215, 3.483], [1.636, 9.329, 8.59], [7.791, 5.528, 0.975], [5.397, 6.847, 0.249], [1.864, 4.011, 2.271], [4.912, 9.886, 3.745], [0.348, 8.623, 0.259], [1.344, 7.971, 5.944], [1.634, 1.491, 7.567], [2.522, 3.426, 4.993], [8.377, 0.121, 0.743], [9.661, 6.022, 7.214], [8.388, 3.031, 10.247], [7.768, 5.165, 8.794], [2.325, 0.035, 0.777]], "Si": [[9.362, 1.701, 4.538], [0.005, 1.677, 7.384], [1.796, 8.619, 4.469], [7.42, 8.076, 4.089], [5.452, 0.319, 8.891], [8.228, 6.509, 7.924], [5.595, 5.562, 3.982], [3.866, 6.673, 10.103], [8.546, 4.613, 10.161], [4.631, 8.443, 4.348], [6.75, 3.265, 5.148], [3.647, 0.987, 0.751], [3.005, 4.918, 7.899], [10.144, 6.776, 3.441], [1.857, 9.077, 10.199], [7.973, 0.242, 2.347], [4.022, 3.608, 5.492]], "Y": [[8.751, 7.79, 0.846], [6.026, 3.518, 8.49], [2.822, 9.876, 6.862]]}}, "structure_relaxed_by_dft": {"cubic_cell_side_angstrom": 10.319, "positions_angstrom": {"Al": [[1.329, 3.84, 3.873], [8.282, 1.356, 9.799], [6.26, 8.477, 6.693], [2.946, 2.372, 8.392], [5.187, 1.252, 3.419], [0.686, 6.407, 6.082], [0.399, 4.624, 8.195], [5.985, 5.405, 1.012]], "Mg": [[3.707, 3.798, 1.401], [1.193, 5.199, 1.011], [9.973, 9.2, 8.718]], "N": [[3.943, 3.657, 7.284], [5.191, 2.562, 4.793], [5.896, 7.272, 3.98]], "O": [[4.604, 8.589, 6.0], [9.897, 1.039, 5.964], [4.474, 5.172, 5.098], [3.065, 8.068, 10.287], [2.148, 10.13, 4.846], [6.008, 9.307, 8.197], [7.004, 6.928, 7.006], [4.229, 0.97, 7.993], [4.843, 0.104, 0.076], [4.031, 1.716, 2.136], [3.316, 2.264, 10.111], [1.999, 4.01, 8.875], [3.809, 6.193, 8.524], [9.232, 0.593, 3.328], [6.712, 1.156, 2.537], [9.507, 0.818, 8.576], [8.676, 7.014, 4.086], [6.933, 4.657, 4.256], [5.106, 5.105, 2.501], [7.352, 9.027, 5.385], [0.603, 5.686, 4.444], [3.148, 7.866, 3.911], [3.023, 5.581, 0.59], [10.137, 6.331, 1.927], [6.939, 3.689, 6.652], [9.949, 3.229, 7.568], [6.686, 1.372, 9.011], [7.847, 2.152, 4.789], [10.24, 2.924, 4.11], [5.43, 4.06, 0.112], [1.712, 5.46, 7.073], [10.087, 5.055, 9.855], [7.735, 8.899, 2.654], [8.669, 7.713, 8.938], [0.584, 8.218, 3.466], [1.608, 9.31, 8.58], [7.795, 5.559, 0.957], [5.397, 6.867, 0.263], [1.881, 3.974, 2.278], [4.927, 9.871, 3.738], [0.338, 8.635, 0.266], [1.35, 7.995, 5.93], [1.629, 1.488, 7.575], [2.512, 3.407, 5.036], [8.395, 0.126, 0.756], [9.658, 6.034, 7.214], [8.37, 3.043, 10.244], [7.758, 5.161, 8.782], [2.295, 0.06, 0.756]], "Si": [[9.356, 1.693, 4.541], [0.005, 1.692, 7.385], [1.8, 8.637, 4.446], [7.421, 8.073, 4.099], [5.446, 0.296, 8.899], [8.212, 6.502, 7.919], [5.602, 5.555, 3.978], [3.864, 6.682, 10.127], [8.531, 4.624, 10.149], [4.622, 8.435, 4.334], [6.756, 3.265, 5.137], [3.635, 0.995, 0.748], [3.016, 4.93, 7.92], [10.155, 6.767, 3.453], [1.849, 9.093, 10.193], [7.976, 0.238, 2.357], [4.026, 3.612, 5.492]], "Y": [[8.779, 7.774, 0.859], [6.014, 3.474, 8.466], [2.823, 9.879, 6.849]]}}, "run_times": ["a learned potential's quench at 7 K/ps in LAMMPS, 4 melts to a run, 4 runs (398 to 403 atoms): 3,466 to 3,539 s each on 4 vCPUs (AMD EPYC).", "a learned potential's quench of 6 small cells in LAMMPS (80 atoms): 194 s on 4 vCPUs (AMD EPYC).", "r²SCAN relaxation, 6 runs (80 to 83 atoms): 27 to 62 s each on 16 vCPUs (Intel Xeon).", "r²SCAN single point, 6 runs (80 to 83 atoms): 7 to 19 s each on 16 vCPUs (Intel Xeon).", "HSE06 single point, 6 runs (80 to 83 atoms): 14 to 27 s each on 16 vCPUs (Intel Xeon)."]}